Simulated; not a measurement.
{"formula": "MgCm2IrO6", "space_group": "P2_1/c", "property": "magnetic ground state among collinear orders", "method": {"name": "r²SCAN", "program": "dft", "known_error": "On compounds of Ce, Yb and the actinides in our tests, it told rightly whether a magnet has a net moment or is an antiferromagnet in 29 of 41, and gave moments to 30 of 43 that have no magnetic order."}, "notes": ["The moments are spins alone, and a site's is that within a sphere whose radius is about 0.4 of its atom's shortest bond. That holds only a third to three quarters of a 4d or 5d ion's spin.", "A label such as O1 counts that element's sites, in the structure's order.", "The values with spin–orbit coupling rest on a further run, with no atom moved and the spins started along c. All the others leave it out.", "The polarisation is averaged over about 0.1 eV.", "Nearly all the compounds of Cm from which the hull is built are copies of like elements' compounds, so a missing competing phase is likelier than usual.", "Without a U, r²SCAN can turn an insulating oxide or halide with moments into a metal.", "The magnetic orders were compared without spin–orbit coupling, which is strong on Ir, and can change which is lowest.", "r²SCAN can give a metal moments that are too large, or that the real one lacks, and can choose the wrong order."], "caution": "Some of these results are doubtful; see the notes after them.", "values": {"magnetic_order": "ferrimagnetic", "kind_of_order_is_decided_in_this_method": false, "net_moment_μB_per_formula_unit": 13.0, "magnetisation_T": 1.26, "site_moments_μB": {"Cm": 6.36, "Ir": -0.4, "O1": -0.07, "O3": -0.06}, "spin_polarisation_at_fermi_level_percent": 100, "whole_band_gap_of_the_insulating_spin_eV": 3.0, "with_spin_orbit": {"sizes_of_spin_moments_μB": {"Cm": 6.17, "Ir": 0.33}, "net_spin_moment_μB_per_formula_unit": 12.81}, "without_it_on_the_same_k_points": {"sizes_of_spin_moments_μB": {"Cm": 6.36, "Ir": 0.4}, "net_spin_moment_μB_per_formula_unit": 13.0}, "list_of_orders": [{"order": "the ground state's order (spins opposed in all of the Cm–Ir pairs at 3.17 Å, all at 3.26 Å, all at 3.42 Å, none of the Cm–Cm pairs at 5.18 Å and none of the Ir–Ir pairs at 5.52 Å)", "energy_meV_per_magnetic_atom": 0}, {"order": "spins opposed in all of the Cm–Ir pairs at 3.17 Å, none at 3.26 Å, all at 3.42 Å, half of the Cm–Cm pairs at 5.18 Å and half of the Ir–Ir pairs at 5.52 Å", "energy_meV_per_magnetic_atom": 4.0}, {"order": "spins opposed in all of the Cm–Ir pairs at 3.17 Å, all at 3.26 Å, none at 3.42 Å, half of the Cm–Cm pairs at 5.18 Å and half of the Ir–Ir pairs at 5.52 Å", "energy_meV_per_magnetic_atom": 7.6}, {"order": "spins opposed in all of the Cm–Ir pairs at 3.17 Å, none at 3.26 Å, none at 3.42 Å, all of the Cm–Cm pairs at 5.18 Å and all of the Ir–Ir pairs at 5.52 Å", "energy_meV_per_magnetic_atom": 13.5}]}, "structure": {"cell": {"a": 5.418, "b": 5.728, "c": 9.456, "beta": 125.07}, "sites": [["Mg", "2a", 0, 0, 0], ["Cm", "4e", 0.2675, 0.065, 0.7481], ["Ir", "2d", 0.5, 0, 0.5], ["O", "4e", 0.1511, 0.0303, 0.2527], ["O", "4e", 0.2492, 0.7019, 0.0535], ["O", "4e", 0.3637, 0.2047, 0.0526]], "relaxed_in": "r²SCAN", "starting_structure": "a guess, made by putting other elements into another crystal's structure, with its cell estimated from like compounds, by learned potentials and a fit to DFT's volumes"}, "ground_state": {"method": "r²SCAN", "program": "dft", "energy_above_hull_meV_per_atom": 3}, "notes_on_the_results": {"notes": ["By their coarse meshes of k-points, the list's energies can be several meV off.", "The magnetic order is undecided, since the lowest states are too close to rank with confidence. One of them has opposed spins and no net moment, and the values are for another. The pairs that O bridges at over 140° are Cm–O–Cm at 5.18 Å (157°), all parallel.", "This is the lowest state found from 19 collinear starts. The list's distances and energies, per Cm, are from rougher runs with fewer k-points, on the structure relaxed from parallel spins. Some spins of a parallel start turned over by themselves, so there is no relaxed parallel state to compare with. The gap depends on the order: in r²SCAN and on the same k-points, another state, with opposed spins and no net moment, has a gap of 0.21 eV. The list leaves out further states, from +8.7 up.", "It is a half-metal, with its gap in the minority spin.", "Spin–orbit coupling takes the ground state's density of states at the Fermi level from 0.15 to 0.18 per eV per atom."]}}